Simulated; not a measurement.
{"film": "amorphous InGaZnO₄", "defect": "one added F", "series": "Added F atoms in amorphous InGaZnO₄, from site to site", "method": "Plane-wave PAW DFT in our DFT code, at the one k-point (¼, ¼, ¼) and at the film's own fixed lattice. r²SCAN found the structures, with the middle of a smooth cutoff at 330 eV in the searches and then at 540 eV. HSE06, DD-PBE0 and HISS are single points at those structures, at 510 eV. DD-PBE0 has 1/ε∞ = 0.276 of exact exchange, by the film's calculated ε∞, and HISS is a double range-separated hybrid. An even number of electrons was relaxed without spin, and then tested for a lower magnetic state in r²SCAN, but not in the hybrids. \"HSE06, relaxed\" is no single point, but has each structure converged again in HSE06. At each charge DFT relaxed starting structures about the site. Where a first round of those gave a form of the wanted sort, with an even number of electrons, a learned potential proposed more. The lowest form of that sort was taken, which needn't be the lowest in the cell. Where hops were searched, it then settled, step by step, into any lower minimum that it reaches with its charge kept, either over less than 0.2 eV or, if that minimum is no hop away, by a way no higher than its lowest hop. The film wasn't annealed about it. Only the ion F⁻ was searched, between the film's atoms or in the place of an O that it pushes out. The first starts lay within about 3.5 Å of the chosen O, and were followed wherever they relaxed to. A hop moves the defect by over 1.5 Å, or changes which anions are bonded to each other. It keeps its charge all the way, and in r²SCAN has a barrier back of at least 0.15 eV. Ways on which the charge leaves for a band weren't aimed at, and don't count. A move of under 2.5 Å counts only if the ion both loses a metal and gains one. Changing places with an O was hardly searched. A hop may only cross the void that it's in, and leaving that can take several times as much, so the lowest doesn't show how mobile it is. A hop's barrier is r²SCAN's highest saddle over the start, with no zero-point energy or correction for images. Where it has several, those within 0.1 eV of that one were tested too, and some lower ones, as where its prefactor is large. Its rate adds the waiting time over any of them that lengthens the wait by a quarter or more in some method. An untested one may still be the slowest. A rate is along that one way, and counts no time in any minimum but the start. A hop's end may fall further. A single hop may be undone, so these aren't the activation energies of diffusion. Climbing-image nudged elastic bands (NEBs) ran towards the likeliest neighbouring minima. A saddle was sought at each hump, and any that converged was relaxed down both sides, until saddles, or NEBs with no hump, joined the two ends, or a few rounds had run. The lowest hops found are given, with each sort of end in turn. Rates are from harmonic transition-state theory with quantum modes and no thermal expansion, times Skodje and Truhlar's tunnelling factor for a parabolic barrier. A prefactor is one saddle's rate divided by exp(−barrier/kT), so it includes the zero-point energy, which the barrier leaves out. Every method's rate has r²SCAN's prefactor, in which any other mode within 15 cm⁻¹ of zero counts as 15. The modes are the whole cell's, at the lower cutoff. Structures and charges are r²SCAN's. A way that was still unjoined after a few rounds of NEBs was dropped, unless those put it under every joined hop, in which case more were run. In, Ga and Zn count as bonded to O, F or N within 2.65, 2.35 and 2.5 Å, and to Cl within 0.35 more. Two anions are bonded within 2.1 Å, or 2.3 with Cl. A metal's count of O leaves out an added O₂. Its bond to O is broken or made if it passes that length by 0.15 Å on both sides.", "film's_making": "The film is modelled by 8 cubic, periodic and stoichiometric cells of 168 atoms, with no surface and no hydrogen of their own. A learned potential cooled each from a melt, at 10 K/ps from 1,900 to 700 K, at no pressure. r²SCAN relaxed the cells to zero pressure, though a cube keeps a shear stress of about 1 GPa, and aged them: it put a vacancy (neutral, and +2) or a proton at each O, or a hydride beside each metal atom, relaxed, undid that and relaxed again, and kept any form that was over 0.04 eV lower with no O–O or metal–metal bond. A wider search can still find lower ones. A sputtered or ALD film isn't made so, and its structure may differ.", "known_errors": "At 14 sites of seven such defects in two compositions, r²SCAN's search was repeated with about twice the starts and paths. Two, of F and Cl in an O's place, found lower starts and hadn't ended. Of the others' 14 lowest barriers, eight stayed within 0.05 eV, and six fell, by 3 to 23%, so a lower hop is often missed. Converged again in cells four times as large, in r²SCAN at the lower cutoff, 13 barriers moved by 0.06 eV (root mean square; 4% of their mean), and one of them by about 20%. Another, which moves 26 atoms, didn't converge there. At the same structures, 94 r²SCAN barriers, none of them O₂'s, differed in VASP by 0.05 eV (root mean square; 4% of their mean), and the oxide ion's by 9%. Against the RPA at the same structures, 131 barriers of F, Cl, N₂ and the oxide ion differed by 8% in r²SCAN, 4% in HSE06, 5% in DD-PBE0 and 14% in HISS (root mean squares, over their mean of 1.3 eV). These defects' prefactors weren't tested, and nor was the harmonic approximation.", "lab_check": "We know of no measured barrier or rate that is surely this defect's, so these values are unchecked.", "cell": {"atoms": "In24 Ga24 Zn24 O96", "side_Å": 12.85, "film's_density_g/cm³": 5.84}, "site": "cell 7, site 153, an O that was chosen at random, apart from its cell's others", "charges": [{"charge": "−1", "start": {"it_is": "a fluoride ion", "its_anions": [{"atom": "F", "its_metals_(and_how_many_O_each_has)": "Zn at 2.07 Å (4 O), Zn at 2.10 Å (4 O), Zn at 2.11 Å (4 O)", "Bader_charge_e": -0.8}]}, "search": "21 relaxations at neighbouring places, 24 NEBs and 23 saddles, some of which may be the same", "hops": [{"hop": "F moves to another place", "its_move_Å": 4.7, "its_metals": {"kept": "none", "lost": "Zn3", "gained": "InGa"}, "saddles_on_the_way": 2, "film's_change": {"furthest_move": "F by 4.70 Å", "move_over_0.5_Å": "1 F, 1 In, 1 Zn and 3 O", "bonds_broken": "2 In–O and 1 Zn–O", "bonds_made": "1 Ga–O and 1 Zn–O"}, "saddle": {"its_unstable_mode_moves_most": "F", "its_anions": [{"atom": "F", "its_metals_(and_how_many_O_each_has)": "Zn at 1.97 Å (3 O), Zn at 2.30 Å (4 O), In at 2.59 Å (5 O)", "Bader_charge_e": -0.8}], "atoms_within_3.5_Å_of_the_moving_F_xyz": "F 0.00 0.00 0.00; Zn 0.58 0.12 1.88; Zn 2.14 -0.23 -0.80; O 1.40 1.43 -1.54; In -0.48 0.81 -2.41; O -0.30 -2.72 0.14; O -0.86 1.30 2.44; O -0.53 -1.34 2.69; O -0.52 -1.36 -2.70; O 2.47 -2.04 -0.08; Ga -1.64 -2.34 1.45; O 2.50 -0.33 2.12; Zn 0.70 3.18 -0.87", "imaginary_wavenumber_cm⁻¹": 62}, "end": {"it_is": "a fluoride ion", "its_anions": [{"atom": "F", "its_metals_(and_how_many_O_each_has)": "Ga at 2.14 Å (5 O), In at 2.18 Å (4 O)", "Bader_charge_e": -0.82}]}, "end_over_the_start_eV": {"r²SCAN": -0.2, "HSE06": -0.18, "DD-PBE0": -0.16, "HISS": -0.06, "HSE06, relaxed": -0.18}, "barrier_eV": {"r²SCAN": 1.0, "HSE06": 1.04, "DD-PBE0": 1.06, "HISS": 1.15, "HSE06, relaxed": 1.05}, "barrier's_range_across_methods": {"eV": 0.16, "percent_of_their_mean": 15}, "repeats": [{"method": "Exact exchange with RPA correlation in our DFT code, on r²SCAN's orbitals, with a screening cutoff of 200 eV and at the same k-point and structures. The program warns of so coarse a mesh, but in one InGaZnO₄ cell a 2×2×2 one moved a level and two barriers of vacancies or H by under 0.01 eV (about 1% of a barrier).", "barrier_eV": 1.08}], "zero-point_change_eV": -0.02, "other_saddles_that_slow_it": [{"over_r²SCAN's_highest_eV": {"r²SCAN": -0.03, "HSE06": -0.06, "DD-PBE0": -0.08, "HISS": -0.1}, "imaginary_wavenumber_cm⁻¹": 76, "zero-point_change_eV": -0.01, "prefactor_THz": {"100 °C": 2.3, "250 °C": 2.3, "400 °C": 2.2}}], "rates": {"100 °C": {"prefactor_THz": 4.6, "log10_of_the_rate_per_second": {"r²SCAN": -1.1, "HSE06": -1.4, "DD-PBE0": -1.7, "HISS": -2.9, "HSE06, relaxed": -1.6}, "range_in_decades": 1.9}, "250 °C": {"prefactor_THz": 4.2, "log10_of_the_rate_per_second": {"r²SCAN": 2.7, "HSE06": 2.5, "DD-PBE0": 2.3, "HISS": 1.4, "HSE06, relaxed": 2.4}, "range_in_decades": 1.3}, "400 °C": {"prefactor_THz": 4.0, "log10_of_the_rate_per_second": {"r²SCAN": 4.8, "HSE06": 4.6, "DD-PBE0": 4.5, "HISS": 3.8, "HSE06, relaxed": 4.6}, "range_in_decades": 1.0}}, "notes": ["Its rates count the other saddle given too, while the barrier and the prefactor beside them are those of r²SCAN's highest alone. A height over it is from single points at both saddles, as the search left them, with spin tested only at a narrow gap. Relaxed HSE06 takes HSE06's."]}, {"hop": "F moves to another place", "its_move_Å": 3.31, "its_metals": {"kept": "Zn", "lost": "Zn2", "gained": "Ga2"}, "saddles_on_the_way": 1, "film's_change": {"furthest_move": "F by 3.31 Å", "move_over_0.5_Å": "1 F, 2 O and 2 Zn", "bonds_broken": "1 In–O and 3 Zn–O", "bonds_made": "1 Ga–O and 2 Zn–O"}, "saddle": {"its_unstable_mode_moves_most": "F", "its_anions": [{"atom": "F", "its_metals_(and_how_many_O_each_has)": "Zn at 1.99 Å (3 O), In at 2.26 Å (5 O)", "Bader_charge_e": -0.82}], "atoms_within_3.5_Å_of_the_moving_F_xyz": "F 0.00 0.00 0.00; Zn 1.77 0.88 -0.21; In -2.19 -0.38 -0.39; O 0.69 1.65 -1.68; O -1.37 -2.21 -0.12; O -1.99 0.03 1.75; O 1.07 -1.56 1.88; Ga -0.57 -0.81 2.48; Zn 0.40 -2.73 0.24; Ga -0.83 2.56 -0.78; Zn 0.50 0.00 -2.88; O -2.04 1.35 -1.61; O 1.94 1.55 1.63; O 3.40 -0.08 0.13", "imaginary_wavenumber_cm⁻¹": 115}, "end": {"it_is": "a fluoride ion", "its_anions": [{"atom": "F", "its_metals_(and_how_many_O_each_has)": "Ga at 2.03 Å (5 O), Ga at 2.15 Å (5 O), Zn at 2.19 Å (4 O)", "Bader_charge_e": -0.82}]}, "end_over_the_start_eV": {"r²SCAN": 0.41, "HSE06": 0.36, "DD-PBE0": 0.36, "HISS": 0.37, "HSE06, relaxed": 0.37}, "barrier_eV": {"r²SCAN": 1.1, "HSE06": 1.03, "DD-PBE0": 1.03, "HISS": 0.98, "HSE06, relaxed": 1.06}, "barrier's_range_across_methods": {"eV": 0.12, "percent_of_their_mean": 12}, "zero-point_change_eV": 0.03, "rates": {"100 °C": {"prefactor_THz": 0.42, "log10_of_the_rate_per_second": {"r²SCAN": -3.2, "HSE06": -2.4, "DD-PBE0": -2.3, "HISS": -1.6, "HSE06, relaxed": -2.7}, "range_in_decades": 1.6}, "250 °C": {"prefactor_THz": 0.5, "log10_of_the_rate_per_second": {"r²SCAN": 1.1, "HSE06": 1.7, "DD-PBE0": 1.8, "HISS": 2.3, "HSE06, relaxed": 1.5}, "range_in_decades": 1.2}, "400 °C": {"prefactor_THz": 0.54, "log10_of_the_rate_per_second": {"r²SCAN": 3.5, "HSE06": 4.0, "DD-PBE0": 4.0, "HISS": 4.4, "HSE06, relaxed": 3.8}, "range_in_decades": 0.9}}}], "barriers_of_the_other_hops_that_were_found,_in_r²SCAN_at_the_lower_cutoff_eV": [1.8, 1.8, 2.2, 2.3], "notes": ["r²SCAN's search also met a minimum 0.27 eV under the start, with the defect 4.8 Å away and 8 of the atoms moved by over 0.5 Å."]}], "note_on_the_runs": "A run of rough relaxations has up to four, with the time of all and the steps of the longest.", "run_times": ["rough r²SCAN relaxations of a search, in our DFT code, 6 runs (169 atoms): 317 to 1,398 s each on 4 vCPUs (AMD EPYC, Intel Xeon).", "rough r²SCAN bands, with their saddles and descents, in our DFT code, 24 runs (169 atoms): 200 to 4,207 s each on 4 vCPUs (AMD EPYC, AMD EPYC 9755, Intel Xeon).", "r²SCAN saddle search and single point, in our DFT code, 2 runs (169 atoms): 409 to 490 s each on 8 vCPUs (AMD EPYC 9755, Intel Xeon).", "single points in HSE06, DD-PBE0, HISS, with the search for lower states, in our DFT code, 4 runs (169 atoms): 43 to 74 s each on one H100.", "HSE06 saddle search and single point, in our DFT code, 2 runs (169 atoms): 36 to 48 s each on one H100.", "r²SCAN relaxation and single point, in our DFT code, 2 runs (169 atoms): 268 to 379 s each on 8 vCPUs (AMD EPYC 9755, Intel Xeon).", "HSE06 relaxation and single point, in our DFT code, 2 runs (169 atoms): 24 to 32 s each on one H100.", "the whole cell's rough r²SCAN force constants, by finite differences, in our DFT code, 4 runs (169 atoms): 207 to 235 s each on one H100.", "single point with r²SCAN, then the RPA, in our DFT code, 2 runs (169 atoms): 101 to 106 s each on one H100.", "single points in r²SCAN, HSE06, DD-PBE0, HISS, with the search for lower states, in our DFT code, 2 runs (169 atoms): 45 to 48 s each on one H100."]}